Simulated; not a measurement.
{"series": "Ordered monolayers: R = octadecyl; bare Mo(110); 4.77 molecules per nm²", "what_changes": "the head", "about": "These values are gathered from the members' own records, and the series may have further members that aren't given here. A pair of members is compared in the methods that have both. The methods disagree on it if two put it in opposite orders, each by more than any stated margin, and it's otherwise too close to tell if one is within that margin. Signs are counted likewise. A percentage is null where the mean size is within the margin. Agreement between methods doesn't show that they're right.", "quantities": [{"quantity": "the energy of the equation, per molecule, in eV", "methods_and_checks": ["Plane-wave PAW DFT in VASP 6.6.1, at 0 K with no vibrations. rev-vdW-DF2 relaxed the structures, and r²SCAN+rVV10, optB88-vdW and BEEF-vdW are single points on those. These calculations missed our marks against measured monolayers, as their changes of work function are off by 69 to 87%, mostly too negative, and their energies are unchecked. A second, harder search of 55 random layers found a packing over 0.1 eV lower for 3 of them, by up to 0.3 eV (16%). It moved their changes of work function, which depend strongly on the packing, by about 0.14 eV (12%) on average, and by up to 1.6 eV."], "members": [{"member": "R–COOH → RCOO* + ½ H₂", "note": "A carboxylate has bent over, and binds through its carbon too, with two single C–O bonds. Its dipole is unlike the upright form's.", "rev-vdW-DF2": -3.77, "r²SCAN+rVV10": -3.94, "optB88-vdW": -4.42, "BEEF-vdW": -2.85}, {"member": "R–C≡CH → RCC* + ½ H₂", "rev-vdW-DF2": -4.83, "r²SCAN+rVV10": -5.1, "optB88-vdW": -5.28, "BEEF-vdW": -4.1}, {"member": "R–NH₂ → RNH₂*", "rev-vdW-DF2": -2.5, "r²SCAN+rVV10": -2.55, "optB88-vdW": -3.11, "BEEF-vdW": -1.97}, {"member": "R–OH → RO* + ½ H₂", "rev-vdW-DF2": -3.11, "r²SCAN+rVV10": -3.23, "optB88-vdW": -3.77, "BEEF-vdW": -2.53}, {"member": "R–PO(OH)₂ → RPO₃* + H₂", "rev-vdW-DF2": -4.63, "r²SCAN+rVV10": -4.84, "optB88-vdW": -5.39, "BEEF-vdW": -3.89}, {"member": "R–PO(OH)₂ → RPO₃H* + ½ H₂", "rev-vdW-DF2": -4.34, "r²SCAN+rVV10": -4.58, "optB88-vdW": -5.06, "BEEF-vdW": -3.53}, {"member": "R–SH → RS* + ½ H₂", "rev-vdW-DF2": -3.91, "r²SCAN+rVV10": -4.1, "optB88-vdW": -4.47, "BEEF-vdW": -3.3}, {"member": "R–SO₃H → RSO₃* + ½ H₂", "rev-vdW-DF2": -3.97, "r²SCAN+rVV10": -4.25, "optB88-vdW": -4.7, "BEEF-vdW": -3.26}], "agreement": {"margin": 0.1, "all methods": {"on_each_member's_sign": {"agree": 8, "disagree": 0}, "on_each_pair's_order": {"agree": 25, "disagree": 1, "too_close_to_tell": 2}}, "r²SCAN+rVV10 against rev-vdW-DF2": {"on_each_member's_sign": {"agree": 8, "disagree": 0}, "on_each_pair's_order": {"agree": 27, "disagree": 0, "too_close_to_tell": 1}, "mean_difference": -0.191, "mean_absolute_difference_as_percent_of_the_mean_size": 4.9, "mean_absolute_difference_in_changes_between_members_as_percent_of_their_mean_size": 10.1}, "optB88-vdW against rev-vdW-DF2": {"on_each_member's_sign": {"agree": 8, "disagree": 0}, "on_each_pair's_order": {"agree": 25, "disagree": 1, "too_close_to_tell": 2}, "mean_difference": -0.642, "mean_absolute_difference_as_percent_of_the_mean_size": 16.5, "mean_absolute_difference_in_changes_between_members_as_percent_of_their_mean_size": 13.1}, "BEEF-vdW against rev-vdW-DF2": {"on_each_member's_sign": {"agree": 8, "disagree": 0}, "on_each_pair's_order": {"agree": 27, "disagree": 0, "too_close_to_tell": 1}, "mean_difference": 0.704, "mean_absolute_difference_as_percent_of_the_mean_size": 18.1, "mean_absolute_difference_in_changes_between_members_as_percent_of_their_mean_size": 16.7}}}, {"quantity": "the change of work function, in eV", "methods_and_checks": ["Plane-wave PAW DFT in VASP 6.6.1, at 0 K with no vibrations. rev-vdW-DF2 relaxed the structures, and r²SCAN+rVV10, optB88-vdW and BEEF-vdW are single points on those. These calculations missed our marks against measured monolayers, as their changes of work function are off by 69 to 87%, mostly too negative, and their energies are unchecked. A second, harder search of 55 random layers found a packing over 0.1 eV lower for 3 of them, by up to 0.3 eV (16%). It moved their changes of work function, which depend strongly on the packing, by about 0.14 eV (12%) on average, and by up to 1.6 eV."], "members": [{"member": "R–COOH → RCOO* + ½ H₂", "note": "A carboxylate has bent over, and binds through its carbon too, with two single C–O bonds. Its dipole is unlike the upright form's.", "rev-vdW-DF2": -0.9, "r²SCAN+rVV10": -0.93, "optB88-vdW": -0.82, "BEEF-vdW": -0.72}, {"member": "R–C≡CH → RCC* + ½ H₂", "rev-vdW-DF2": -0.86, "r²SCAN+rVV10": -0.88, "optB88-vdW": -0.82, "BEEF-vdW": -0.7}, {"member": "R–NH₂ → RNH₂*", "rev-vdW-DF2": -2.74, "r²SCAN+rVV10": -2.91, "optB88-vdW": -2.75, "BEEF-vdW": -2.7}, {"member": "R–OH → RO* + ½ H₂", "rev-vdW-DF2": -2.11, "r²SCAN+rVV10": -2.21, "optB88-vdW": -2.09, "BEEF-vdW": -2.01}, {"member": "R–PO(OH)₂ → RPO₃* + H₂", "rev-vdW-DF2": -1.32, "r²SCAN+rVV10": -1.29, "optB88-vdW": -1.26, "BEEF-vdW": -1.11}, {"member": "R–PO(OH)₂ → RPO₃H* + ½ H₂", "rev-vdW-DF2": -2.75, "r²SCAN+rVV10": -2.81, "optB88-vdW": -2.71, "BEEF-vdW": -2.57}, {"member": "R–SH → RS* + ½ H₂", "rev-vdW-DF2": -1.94, "r²SCAN+rVV10": -2.02, "optB88-vdW": -1.9, "BEEF-vdW": -1.79}, {"member": "R–SO₃H → RSO₃* + ½ H₂", "rev-vdW-DF2": -3.07, "r²SCAN+rVV10": -3.15, "optB88-vdW": -3.04, "BEEF-vdW": -2.89}], "agreement": {"margin": 0.3, "all methods": {"on_each_member's_sign": {"agree": 8, "disagree": 0}, "on_each_pair's_order": {"agree": 24, "disagree": 0, "too_close_to_tell": 4}}, "r²SCAN+rVV10 against rev-vdW-DF2": {"on_each_member's_sign": {"agree": 8, "disagree": 0}, "on_each_pair's_order": {"agree": 24, "disagree": 0, "too_close_to_tell": 4}, "mean_difference": -0.0638, "mean_absolute_difference_as_percent_of_the_mean_size": 3.6, "mean_absolute_difference_in_changes_between_members_as_percent_of_their_mean_size": 6.8}, "optB88-vdW against rev-vdW-DF2": {"on_each_member's_sign": {"agree": 8, "disagree": 0}, "on_each_pair's_order": {"agree": 24, "disagree": 0, "too_close_to_tell": 4}, "mean_difference": 0.0375, "mean_absolute_difference_as_percent_of_the_mean_size": 2.0, "mean_absolute_difference_in_changes_between_members_as_percent_of_their_mean_size": 3.0}, "BEEF-vdW against rev-vdW-DF2": {"on_each_member's_sign": {"agree": 8, "disagree": 0}, "on_each_pair's_order": {"agree": 24, "disagree": 0, "too_close_to_tell": 4}, "mean_difference": 0.15, "mean_absolute_difference_as_percent_of_the_mean_size": 7.6, "mean_absolute_difference_in_changes_between_members_as_percent_of_their_mean_size": 5.8}}}]}